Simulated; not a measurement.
{"material": "P-4m2 InGaSb₂(100) [zincblende (110)] on I4₁/amd HfSiO₄(101)", "family": "junctions of semiconductors and insulators", "design": {"substrate": "HfSiO4", "film": "InGaSb2", "fit": 1}, "method": "One abrupt interface between two stoichiometric slabs in vacuum, at 0 K, with the film strained to the substrate. Indices are on the axes of each space group's standard setting. Each crystal was relaxed beforehand in r²SCAN+rVV10 in VASP. The learned potential PET-MAD ranked its faces and endings, and with D3 chose the arrangement, and but for magnetic metals and some other magnets set the film's thinning and inner displacements and each slab's far face, which DFT holds as they are. r²SCAN+rVV10 in our DFT code (PAW, 480 eV, dipole correction) relaxed up to 6 Å on each side of the interface, and the same atoms of each slab alone, for up to three pairs of endings. The values are those of the pair with the highest work of separation less the cost of its two cuts, which is the potential's less what the bare slabs gain in DFT. Band edges are those of the unstrained bulk crystals in HSE06, plus any spin–orbit shift from r²SCAN in VASP, lined up by the atoms' potentials in each slab's middle, and followed to the interface along any field there.", "check_against_measurements": {"summary": "The valence offsets were compared with published measurements on 103 pairs, whatever face was measured, and the conduction offsets on 40, many of them derived from measured gaps. They were 0.91 and 0.93 eV off (root mean square). Half of the valence offsets were within 0.38 eV, but 19 missed by over 1 eV, and the worst by 3.9 eV. Sorted afterwards, those with a face that is said to be made neutral by a partly filled plane, or with a warning of a field, did no better than predicting no change, and those with a gap of over 6 eV were about 1.2 eV off. The work and the dipole are unchecked. About a fifth of the library was added after this comparison: most of its magnets, ordered alloys and semimetals, every crystal of over 24 atoms, and those with Pr, Nd or a noble gas.", "properties": {"valence offset": {"bar": "missed, with a mean error in a change of 0.92 eV, against a bar of 0.35 and 1.76 for predicting no change", "least_change_taken_as_resolved": "0.95 eV"}, "conduction offset": {"bar": "missed, with a mean error in a change of 0.70 eV, against a bar of 0.35 and 1.42 for predicting no change", "least_change_taken_as_resolved": "0.95 eV"}}}, "warnings": ["Under this face, InGaSb₂'s ordered cell has planes with unlike shares of In and Ga, where a random alloy's are alike. So its bare levels and the values belong to this ordering and ending, and needn't be the alloy's.", "InGaSb₂ is a small ordered cell, which stands for a crystal whose mixed atoms are usually disordered. Its gap and band edges may differ from a random one's by a few tenths of an eV.", "Nothing tests how far the two crystals would react in time, or whether this interface could be grown. Other faces, endings or oxygen contents can give very different values."], "caution": "Some of these results are doubtful; see the notes after them.", "substrate": {"formula": "HfSiO4", "space_group": "I4_1/amd", "lattice_lengths_A": [6.557, 6.557, 5.963], "face": "(101)", "cells_in_the_ending": 1, "outer_planes_before_relaxing": "Hf, O₃ at 0.4 Å, SiO at 1.1 Å, SiO at 2.2 Å", "on_the_relaxed_bare_face": "each element's outermost atom lies at a depth of 0.0 Å for O, 0.2 Å for Hf and 0.8 Å for Si", "hse06_gap_eV": 7.29, "r2scan_rvv10_gap_without_spin_orbit_coupling_eV": 6.06, "spin_orbit_coupling_included": true, "bare_ionisation_energy_eV": 7.26, "bare_electron_affinity_eV": -0.03}, "film": {"formula": "InGaSb2", "space_group": "P-4m2", "lattice_lengths_A": [4.445, 4.445, 6.388], "face": "(100)", "cells_in_the_ending": 1, "outer_planes_before_relaxing": "InSb, GaSb at 2.2 Å", "on_the_relaxed_bare_face": "each element's outermost atom lies at a depth of 0.0 Å for Sb, 0.8 Å for In and 2.3 Å for Ga", "note": "The lattice lengths are the unstrained crystal's, and the bare levels the strained film's.", "hse06_gap_eV": 0.11, "r2scan_rvv10_gap_without_spin_orbit_coupling_eV": 0.06, "spin_orbit_coupling_included": true, "bare_ionisation_energy_eV": 4.49, "bare_electron_affinity_eV": 4.37}, "fit": "2 cells of InGaSb₂(100) on 2 of HfSiO₄(101), with [001] along [010], in 58.1 Å² and 160 atoms; the film is strained by +2.6% and −0.3% in the plane and −1.0% along its normal", "values": {"valence_offset_eV": 3.59, "conduction_offset_eV": -3.59, "work_of_separation_J_per_m2": 0.55, "shortest_distance_across_A": 2.34, "interface_dipole_eV": 0.82, "alignment": "straddling (type I), with the lower conduction edge in InGaSb₂ and the higher valence edge in InGaSb₂"}, "standard_errors": {}, "definitions": {"valence_offset_eV": "The film's valence edge less the substrate's.", "conduction_offset_eV": "The film's conduction edge less the substrate's.", "work_of_separation_J_per_m2": "The energy to part the interface into two relaxed slabs, with the film still strained.", "shortest_distance_across_A": "The shortest distance between an atom of the substrate and one of the film.", "interface_dipole_eV": "How far joining raises the film's levels against the substrate's, from where a common vacuum level puts them."}, "search": ["the learned potential PET-MAD, with D3's dispersion, relaxed 32 placings of 2 pairs of endings, and has a work of separation of 0.50 J/m² for this one", "HfSiO₄ ends, before relaxing and in one cell of its face, in Hf, O₃ at 0.4 Å, SiO at 1.1 Å, SiO at 2.2 Å", "InGaSb₂ ends, before relaxing and in one cell of its face, in InSb, GaSb at 2.2 Å", "InGaSb₂'s indices are on its ordered cell's axes, and its (100) is the (110) face of its parent zincblende"], "other_endings": ["in the same DFT with InGaSb₂ ending in GaSb, InSb at 2.2 Å, which ranks 0.10 J/m² behind: valence offset +3.31 eV, conduction offset −3.87 eV, dipole +0.66 eV and work of separation 0.45 J/m², with a bare ionisation energy of 4.62 eV for InGaSb₂ and Ga–O nearest across (its joined cell's furthest atom, of Ga, moved 0.84 Å)"], "bonding": "shortest distance across 2.34 Å (In–O, the film's atom first); contacts within 1.17 times their covalent radii and 0.7 Å of both atoms' shortest: In–O 1.7 per nm² at 2.34 Å, Sb–Hf 3.4 per nm² at 3.01–3.47 Å", "structure": {"cell_A": [[-3.9, 5.271, 0.0], [-7.125, -5.271, 0.0], [0.0, 0.0, 56.0]], "symbols": "Hf O O O O Si Si O O O O Hf Hf O O O O Si Si O O O O Hf Hf O O O O Si Si O O O O Hf Hf O O O O Si Si O O O O Hf Hf O O O O Si Si O O O O Hf Hf O O O O Si Si O O O O Hf Hf O O O O Si Si O O O O Hf Hf O O O O Si Si O O O O Hf Hf O O O O Si Si O O O O Hf Hf O O O O Si Si O O O O Hf Ga Sb In Sb Ga Sb In Sb Ga Sb In Sb Ga Sb In Sb Ga Sb In Sb Ga Sb In Sb Ga Sb In Sb Ga Sb In Sb Ga Sb In Sb Ga Sb In Sb", "substrate_atoms": 120, "positions_from_the_learned_potential_A": [[-8.14, -1.94, 6.69], [-9.51, -0.5, 6.52], [-7.16, -3.67, 6.52], [-2.64, 2.13, 6.98], [-6.58, -0.79, 7.33], [-5.23, 0.2, 7.26], [-2.56, 2.19, 8.55], [-8.35, -2.1, 8.7], [-5.11, 0.3, 8.94], [-3.82, 2.77, 9.36], [-2.38, 0.81, 9.36], [-6.82, -0.97, 9.65], [-4.12, 1.03, 10.72], [-7.16, -2.73, 11.07], [-8.61, -0.78, 11.07], [-5.86, -0.26, 11.34], [-2.65, 2.11, 11.83], [-8.47, -2.19, 11.85], [-5.72, -0.15, 12.95], [-4.41, 0.81, 12.97], [-8.34, -2.09, 13.46], [-1.51, 0.39, 13.75], [-3.97, 3.71, 13.75], [-2.96, 1.89, 14.05], [-7.33, -1.35, 15.16], [-3.27, 0.15, 15.46], [-4.71, 2.1, 15.46], [-1.96, 2.63, 15.75], [-5.88, -0.27, 16.24], [-4.58, 0.69, 16.26], [-8.94, -2.54, 17.36], [-7.64, -1.57, 17.38], [-4.44, 0.8, 17.87], [-3.12, 3.28, 18.16], [-1.68, 1.33, 18.16], [-6.19, -0.5, 18.46], [-3.43, 1.54, 19.57], [-6.5, -2.24, 19.87], [-7.94, -0.29, 19.87], [-5.18, 0.24, 20.16], [-1.98, 2.61, 20.65], [-7.8, -1.69, 20.67], [-5.04, 0.35, 21.77], [-3.74, 1.31, 21.79], [-7.68, -1.6, 22.29], [-0.83, 0.89, 22.57], [-3.3, 4.21, 22.56], [-2.28, 2.38, 22.88], [-6.7, -0.84, 23.96], [-2.58, 0.61, 24.25], [-4.02, 2.59, 24.25], [-8.49, -2.09, 24.68], [-5.2, 0.25, 24.94], [-3.87, 1.19, 25.04], [-8.31, -1.96, 26.31], [-6.98, -0.98, 26.21], [-3.76, 1.25, 26.62], [-9.52, -1.29, 27.22], [-8.02, -3.36, 27.04], [-5.33, -0.04, 27.03], [-6.52, 3.33, 6.69], [-3.99, -0.5, 6.52], [-5.54, 1.6, 6.52], [-8.15, 2.13, 6.98], [-1.06, -0.79, 7.33], [-10.75, 0.2, 7.26], [-4.17, -3.08, 8.55], [-2.84, -2.1, 8.7], [-6.72, -4.97, 8.94], [-5.44, -2.5, 9.36], [-7.89, 0.81, 9.36], [-1.31, -0.97, 9.65], [-5.74, -4.24, 10.72], [-5.55, 2.54, 11.07], [-3.1, -0.78, 11.07], [-0.35, -0.26, 11.34], [-8.17, 2.11, 11.83], [-2.96, -2.19, 11.85], [-4.11, 5.12, 12.95], [-6.03, -4.46, 12.97], [-2.82, -2.09, 13.46], [-7.02, 0.39, 13.75], [-5.58, -1.56, 13.75], [-4.58, -3.38, 14.05], [-1.82, -1.35, 15.16], [-8.78, 0.15, 15.46], [-6.33, -3.17, 15.46], [-3.57, -2.64, 15.75], [-4.27, 5.0, 16.24], [-6.19, -4.58, 16.26], [-3.43, -2.54, 17.36], [-2.13, -1.57, 17.38], [-6.05, -4.47, 17.87], [-4.74, -1.99, 18.16], [-7.19, 1.33, 18.16], [-0.68, -0.5, 18.46], [-5.04, -3.73, 19.57], [-4.88, 3.03, 19.87], [-2.43, -0.29, 19.87], [-6.8, -5.03, 20.16], [-7.49, 2.61, 20.65], [-2.29, -1.69, 20.67], [-6.66, -4.92, 21.77], [-5.35, -3.96, 21.79], [-2.17, -1.6, 22.3], [-6.36, 0.89, 22.55], [-4.9, -1.06, 22.56], [-3.9, -2.88, 22.88], [-5.07, 4.37, 23.96], [-8.12, 0.67, 24.25], [-5.66, -2.64, 24.27], [-6.71, 3.02, 24.71], [-6.8, -5.02, 24.97], [-5.47, -4.02, 25.08], [-6.58, 3.16, 26.37], [-5.29, 4.19, 26.32], [-5.4, -3.97, 26.66], [-3.99, -1.46, 27.01], [-6.26, 1.86, 27.32], [-7.07, -5.07, 26.99], [-1.91, -0.15, 48.62], [-10.44, 0.2, 49.48], [-9.51, -1.06, 47.1], [-3.12, 1.48, 46.95], [-2.17, 0.2, 44.8], [-10.51, 0.29, 44.8], [-9.46, -1.12, 42.6], [-3.08, 1.43, 42.6], [-2.17, 0.2, 40.4], [-10.51, 0.29, 40.4], [-9.46, -1.12, 38.2], [-3.08, 1.43, 38.2], [-2.17, 0.2, 36.0], [-10.51, 0.29, 36.0], [-9.51, -0.99, 33.66], [-3.09, 1.55, 33.92], [-2.26, 0.36, 31.74], [-10.58, 0.29, 31.32], [-9.21, -1.65, 29.47], [-3.06, 1.06, 29.38], [-5.47, -2.79, 48.62], [-6.88, 2.84, 49.48], [-5.95, 1.58, 47.1], [-6.68, -1.15, 46.95], [-5.73, -2.44, 44.8], [-6.95, 2.93, 44.8], [-5.9, 1.51, 42.6], [-6.64, -1.21, 42.6], [-5.73, -2.44, 40.4], [-6.95, 2.93, 40.4], [-5.9, 1.51, 38.2], [-6.64, -1.21, 38.2], [-5.73, -2.44, 36.0], [-6.95, 2.93, 36.0], [-5.91, 1.47, 33.79], [-6.68, -1.25, 33.82], [-5.73, -2.45, 31.6], [-3.09, -2.19, 31.74], [-5.81, 1.76, 29.62], [-6.56, -0.98, 29.63]], "relaxed_positions_A": [[-8.14, -1.94, 6.69], [-9.51, -0.5, 6.52], [-7.16, -3.67, 6.52], [-2.64, 2.13, 6.98], [-6.58, -0.79, 7.33], [-5.23, 0.2, 7.26], [-2.56, 2.19, 8.55], [-8.35, -2.1, 8.7], [-5.11, 0.3, 8.94], [-3.82, 2.77, 9.36], [-2.38, 0.81, 9.36], [-6.82, -0.97, 9.65], [-4.12, 1.03, 10.72], [-7.16, -2.73, 11.07], [-8.61, -0.78, 11.07], [-5.86, -0.26, 11.34], [-2.65, 2.11, 11.83], [-8.47, -2.19, 11.85], [-5.72, -0.15, 12.95], [-4.41, 0.81, 12.97], [-8.34, -2.09, 13.46], [-1.51, 0.39, 13.75], [-3.97, 3.71, 13.75], [-2.96, 1.89, 14.05], [-7.33, -1.35, 15.16], [-3.27, 0.15, 15.46], [-4.71, 2.1, 15.46], [-1.96, 2.63, 15.75], [-5.88, -0.27, 16.24], [-4.58, 0.69, 16.26], [-8.94, -2.54, 17.36], [-7.64, -1.57, 17.38], [-4.44, 0.8, 17.87], [-3.12, 3.28, 18.16], [-1.68, 1.33, 18.16], [-6.19, -0.5, 18.46], [-3.43, 1.54, 19.57], [-6.5, -2.24, 19.87], [-7.94, -0.29, 19.87], [-5.18, 0.24, 20.16], [-1.98, 2.61, 20.65], [-7.8, -1.69, 20.67], [-5.04, 0.35, 21.77], [-3.74, 1.31, 21.79], [-7.68, -1.6, 22.29], [-0.84, 0.89, 22.56], [-3.3, 4.21, 22.55], [-2.28, 2.38, 22.89], [-6.7, -0.84, 23.96], [-2.58, 0.62, 24.25], [-4.02, 2.59, 24.24], [-8.5, -2.09, 24.68], [-5.2, 0.24, 24.92], [-3.87, 1.19, 25.04], [-8.31, -1.96, 26.31], [-6.98, -0.99, 26.2], [-3.77, 1.27, 26.61], [-9.51, -1.29, 27.22], [-8.02, -3.36, 27.02], [-5.34, -0.03, 27.03], [-6.52, 3.33, 6.69], [-3.99, -0.5, 6.52], [-5.54, 1.6, 6.52], [-8.15, 2.13, 6.98], [-1.06, -0.79, 7.33], [-10.75, 0.2, 7.26], [-4.17, -3.08, 8.55], [-2.84, -2.1, 8.7], [-6.72, -4.97, 8.94], [-5.44, -2.5, 9.36], [-7.89, 0.81, 9.36], [-1.31, -0.97, 9.65], [-5.74, -4.24, 10.72], [-5.55, 2.54, 11.07], [-3.1, -0.78, 11.07], [-0.35, -0.26, 11.34], [-8.17, 2.11, 11.83], [-2.96, -2.19, 11.85], [-4.11, 5.12, 12.95], [-6.03, -4.46, 12.97], [-2.82, -2.09, 13.46], [-7.02, 0.39, 13.75], [-5.58, -1.56, 13.75], [-4.58, -3.38, 14.05], [-1.82, -1.35, 15.16], [-8.78, 0.15, 15.46], [-6.33, -3.17, 15.46], [-3.57, -2.64, 15.75], [-4.27, 5.0, 16.24], [-6.19, -4.58, 16.26], [-3.43, -2.54, 17.36], [-2.13, -1.57, 17.38], [-6.05, -4.47, 17.87], [-4.74, -1.99, 18.16], [-7.19, 1.33, 18.16], [-0.68, -0.5, 18.46], [-5.04, -3.73, 19.57], [-4.88, 3.03, 19.87], [-2.43, -0.29, 19.87], [-6.8, -5.03, 20.16], [-7.49, 2.61, 20.65], [-2.29, -1.69, 20.67], [-6.66, -4.92, 21.77], [-5.35, -3.96, 21.79], [-2.16, -1.6, 22.29], [-6.37, 0.88, 22.54], [-4.9, -1.07, 22.55], [-3.9, -2.88, 22.9], [-5.06, 4.38, 23.97], [-8.12, 0.67, 24.25], [-5.66, -2.64, 24.27], [-6.72, 3.02, 24.7], [-6.81, -5.02, 24.97], [-5.48, -4.02, 25.08], [-6.58, 3.16, 26.36], [-5.28, 4.19, 26.31], [-5.41, -3.97, 26.67], [-3.99, -1.44, 26.98], [-6.27, 1.85, 27.29], [-7.08, -5.08, 27.01], [-1.91, -0.17, 48.65], [-10.44, 0.19, 49.52], [-9.5, -1.07, 47.13], [-3.11, 1.47, 46.98], [-2.17, 0.18, 44.83], [-10.51, 0.28, 44.83], [-9.46, -1.14, 42.63], [-3.08, 1.42, 42.63], [-2.17, 0.18, 40.43], [-10.51, 0.28, 40.43], [-9.46, -1.14, 38.23], [-3.08, 1.42, 38.23], [-2.17, 0.18, 36.03], [-10.51, 0.28, 36.03], [-9.51, -1.02, 33.7], [-3.08, 1.52, 33.94], [-2.25, 0.31, 31.77], [-10.57, 0.28, 31.34], [-9.24, -1.64, 29.52], [-3.04, 1.03, 29.4], [-5.47, -2.8, 48.65], [-6.87, 2.82, 49.52], [-5.94, 1.56, 47.13], [-6.68, -1.17, 46.98], [-5.73, -2.45, 44.83], [-6.94, 2.91, 44.83], [-5.9, 1.5, 42.63], [-6.64, -1.22, 42.63], [-5.73, -2.45, 40.43], [-6.94, 2.91, 40.43], [-5.9, 1.5, 38.23], [-6.64, -1.22, 38.23], [-5.73, -2.45, 36.03], [-6.94, 2.91, 36.03], [-5.89, 1.43, 33.85], [-6.69, -1.27, 33.84], [-5.71, -2.46, 31.65], [-3.05, -2.23, 31.78], [-5.82, 1.65, 29.7], [-6.53, -1.09, 29.58]], "largest_force_eV_per_A": 0.041}, "notes_on_the_results": {"warnings": ["r²SCAN inverts InGaSb₂'s bands, at least with spin–orbit coupling, so its shifts are those of its p and s levels at Γ, which were told apart once beforehand. Its edges are less sure for that."]}, "run_times": ["structure search with the learned potential PET-MAD and D3 (160 atoms): 340 s on 16 vCPUs (Intel Xeon).", "r²SCAN+rVV10 potentials and edges of a bulk crystal in our DFT code, 2 runs (4 to 12 atoms): 4 to 7 s each on 16 vCPUs (AMD EPYC).", "HSE06 band edges of a bulk crystal in our DFT code, 2 runs (4 to 12 atoms): 6 to 29 s each on 16 vCPUs (AMD EPYC, Intel Xeon).", "r²SCAN+rVV10 relaxation of a slab in our DFT code, 5 runs (40 to 160 atoms): 37 to 794 s each on 16 vCPUs (AMD EPYC).", "r²SCAN+rVV10 single point of a slab in our DFT code, 5 runs (40 to 160 atoms): 44 to 362 s each on 16 vCPUs (AMD EPYC)."]}